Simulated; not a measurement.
{"formula": "La3NiAl3Sn2", "space_group": "P-62m", "property": "plasma frequency and Fermi velocity", "method": {"name": "r²SCAN", "program": "The DFT code and BoltzTraP2 26.3.1", "known_error": "In our tests on 28 metals, its plasma frequencies missed the measured ones by 13% in the median and were mostly too high, most of all in the magnets Fe and FeSn, at 1.7 and 2.6 times the measured."}, "notes": ["BoltzTraP2 interpolated the bands from 96 irreducible k-points. The sums over the Fermi surface are at 300 K, without spin–orbit coupling. The plasma frequency is Drude's, unscreened. All electrons are taken to have one mean free path λ, which isn't calculated. Correlations that make electrons heavier are left out."], "values": {"plasma_frequency_eV": 2.8, "rms_fermi_velocity_1e5_m_per_s": 3.42, "resistivity_times_mean_free_path_1e-16_ohm_m2": 23.6, "lowest_plasma_frequency_eV": 2.52, "highest_plasma_frequency_eV": 2.92, "resistivity_times_mean_free_path_along_best_axis_1e-16_ohm_m2": 22.0, "resistivity_times_mean_free_path_along_worst_axis_1e-16_ohm_m2": 27.7}, "structure": {"cell": {"a": 7.535, "c": 4.502}, "sites": [["La", "3f", 0.3835, 0, 0], ["Ni", "1a", 0, 0, 0], ["Al", "3g", 0.7891, 0, 0.5], ["Sn", "2d", "1/3", "2/3", 0.5]], "relaxed_in": "r²SCAN", "starting_structure": "a guess, made by putting other elements into a known structure and scaling its cell"}, "ground_state": {"method": "r²SCAN", "program": "dft", "energy_above_hull_meV_per_atom": 122, "magnetic_order": "none"}, "notes_on_the_results": {"notes": ["The plasma frequency is 2.92 eV in the ab plane and 2.52 along c, with a root mean square of 2.80. On their own k-mesh, these sums have 0.63 states per eV and atom at the Fermi level.", "The resistivity times λ is 22.0 × 10⁻¹⁶ Ω m² in the ab plane and 27.7 along c, with a harmonic mean of 23.6."]}, "run_times": {"this_property": ["r²SCAN single point with band energies (9 atoms, 243 k-points, bands at 42 k-points): 20 s on 4 vCPUs (AMD EPYC).", "r²SCAN single point with band energies, 2 runs (9 atoms, 243 k-points): 10 s (bands at 96 k-points) and 22 s (bands at 320 k-points) on 16 vCPUs (AMD EPYC).", "BoltzTraP2, band interpolation and Boltzmann transport, 2 runs (9 atoms, 5 bands): 3 s (42 irreducible k-points) and 3 s (96 irreducible k-points) on 4 vCPUs (AMD EPYC).", "Together these used 10 vCPU-minutes."]}}